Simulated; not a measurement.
{"formula": "RaN", "space_group": "C2/m", "property": "band gap", "method": {"name": "HSE06, without phonons or spin–orbit coupling, but for the values that name the coupling", "program": "dft", "known_error": "We have no test on such magnets, and in our tests on 44 magnetic insulators of 3d metals HSE06 missed the measured gap by 0.7 eV on average."}, "notes": ["Whether the gap is direct is judged in the zone of the magnetic cell, which is twice as large as the crystal's primitive cell and folds its bands.", "That is with the moments along c, and is only an estimate, since a magnet's band edges may be other states in the two methods.", "The remaining notes are on the crystal's structure and ground state.", "Nearly all the compounds of Ra from which the hull is built are copies of like elements' compounds, so a missing competing phase is likelier than usual.", "r²SCAN+rVV10 can choose the wrong magnetic order, or give one to a crystal that really has none."], "values": {"band_gap_eV": 0.86, "gap_type": "indirect", "least_direct_gap_eV": 0.91, "band_gap_with_spin_orbit_eV": 0.88, "sizes_of_the_largest_moments_within_atomic_spheres_μB": {"N": 0.25}}, "structure": {"cell": {"a": 14.689, "b": 4.058, "c": 7.072, "beta": 91.83}, "sites": [["Ra", "4i", 0.141, 0, 0.4053], ["Ra", "4i", 0.3565, 0, 0.094], ["N", "4i", 0.0162, 0, 0.0814], ["N", "4i", 0.2632, 0, 0.7496]], "relaxed_in": "r²SCAN+rVV10", "starting_structure": "a guess, made by putting other elements into another crystal's structure, with its cell estimated from like compounds, by learned potentials and a fit to DFT's volumes"}, "ground_state": {"method": "r²SCAN+rVV10", "program": "dft", "energy_above_hull_meV_per_atom": 27, "band_gap_eV": 0.52, "band_gap_with_spin_orbit_eV": 0.55, "magnetic_order": "antiferromagnetic"}, "notes_on_the_results": {"notes": ["The gap with spin–orbit coupling is HSE06's, plus the 0.02 eV that the coupling adds to the gap in r²SCAN+rVV10 on this structure."]}, "run_times": {"this_property": ["HSE06 single point with band energies (16 atoms, 12 k-points, bands at 7 k-points, spin-polarised): 42 s on 32 vCPUs (Intel Xeon)."]}}